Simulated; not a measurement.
{"film": "amorphous Ga–Zn oxide (Ga:Zn = 1:5)", "defect": "an oxygen vacancy", "series": "Oxygen vacancies in amorphous Ga–Zn oxide (Ga:Zn = 1:5), from site to site", "method": "Plane-wave PAW DFT in our DFT code, at the one k-point (¼, ¼, ¼) and at the film's own fixed lattice. r²SCAN found the structures, with the middle of a smooth cutoff at 330 eV in the searches and then at 540 eV. HSE06, DD-PBE0 and HISS are single points at those structures, at 510 eV. DD-PBE0 has 1/ε∞ = 0.288 of exact exchange, by the film's calculated ε∞, and HISS is a double range-separated hybrid. An even number of electrons was relaxed without spin, and then tested for a lower magnetic state in r²SCAN, but in the hybrids only at saddles with a narrow gap. \"HSE06, relaxed\" is no single point, but has each structure converged again in HSE06. At each charge DFT relaxed starting structures about the site, and for a full shell that stayed there a learned potential proposed more. The lowest form at the site was taken, which needn't be the lowest in the cell. Where hops were searched, it then settled, step by step, into any lower minimum that it reaches with its electrons kept, either over less than 0.2 eV or, if that minimum is no hop away, by a way no higher than its lowest hop. Values are for the settled form unless they say otherwise. A vacancy lies at that O site of the perfect film which is left over when all O are matched to those by the least movement, so it can move while trapped electrons stay on some of the same metals. An ionised one often settles at another site, and its main level then includes that move. Annealing, which wasn't done, would let an ionised one find lower sites and the glass close up further about it, and so raise its levels. A hop moves an O or H by over 1.5 Å to another site, or changes what an H is bonded to. It keeps any trapped electrons at every minimum and saddle on its way, and in r²SCAN has a barrier back of at least 0.15 eV. Its barrier is r²SCAN's highest saddle over the start, with no zero-point energy or correction for images. Where it has several, those within 0.1 eV of that one were tested too, and some lower ones, as where its prefactor is large. Its rate adds the waiting time over any of them that lengthens the wait by a quarter or more in some method. An untested one may still be the slowest. A rate is along that one way, and counts no time in any minimum but the start. A hop's end may fall further. A single hop may be undone, so these aren't the activation energies of diffusion. Climbing-image nudged elastic bands (NEBs) ran towards the likeliest neighbouring minima. A saddle was sought at each hump, and any that converged was relaxed down both sides, until saddles, or NEBs with no hump, joined the two ends, or a few rounds had run. The lowest hops found are given, with each sort of end in turn. Rates are from harmonic transition-state theory with quantum modes and no thermal expansion, times Skodje and Truhlar's tunnelling factor for a parabolic barrier. A prefactor is one saddle's rate divided by exp(−barrier/kT), so it includes the zero-point energy, which the barrier leaves out. Every method's rate has r²SCAN's prefactor, in which any other mode within 15 cm⁻¹ of zero counts as 15. The modes are the whole cell's, at the lower cutoff. Structures and charges are r²SCAN's. In, Ga and Zn count as bonded to O within 2.65, 2.35 and 2.5 Å, and to H within 2.45, 2.2 and 2.25. A bond to O is broken or made if it passes that by 0.15 Å on both sides. Coordinates are in Å from the O, the vacant site, the H or the middle of two H.", "film's_making": "The film is modelled by 7 cubic, periodic and stoichiometric cells of 150 atoms, with no surface and no hydrogen of their own. A learned potential cooled each from a melt, at 30 K/ps from 1,900 to 700 K, at no pressure. Most compositions were cooled more slowly, but those like this one then tend to crystallise. 1 more of this film's cells was dropped for beginning to crystallise. r²SCAN relaxed the cells to zero pressure, though a cube keeps a shear stress of about 1 GPa, and aged them: it put a vacancy (neutral, and +2) or a proton at each O, or a hydride beside each metal atom, relaxed, undid that and relaxed again, and kept any form that was over 0.04 eV lower with no O–O or metal–metal bond. A wider search can still find lower ones. A sputtered or ALD film isn't made so, and its structure may differ.", "known_errors": "At 34 sites r²SCAN's search was repeated with twice the effort and another seed. Of their 50 lowest barriers, 37 stayed within 0.05 eV. The rest moved by a median of 24%, and three several-fold, mostly as the defect began in another form. At the full cutoff and with opposite finite differences, 12 hops' r²SCAN prefactors moved by 0.08 of a decade (root mean square; 20%), but the harmonic approximation itself wasn't tested. Converged again in cells eight times as large, in r²SCAN at the lower cutoff, 61 barriers moved by 0.10 eV (root mean square; 12% of their mean), and most where the defect rearranges the film widely. Nine more had saddles whose filled level lay over r²SCAN's conduction edge or within 0.3 eV of it, and at least four of those ionised. Even with their electrons kept at the defect, the nine fell by 25% on average (17% in HSE06 at those structures), and two by over 75%. At the same structures, 31 r²SCAN barriers differed in VASP by 0.05 eV (root mean square; 6%). Against the RPA at the same structures, 36 barriers of defects with H were on average 12% lower in r²SCAN, and 7 to 8% in HSE06 and DD-PBE0, while HISS's scattered by 12%. For 24 of bare vacancies, the root mean square difference was 5% in HSE06 and DD-PBE0, 10% in r²SCAN and 14% in HISS. ", "lab_check": "We found no measured barrier or rate that is known to be this defect's, so these values are unchecked. Models of films' anneals and transistors' drift that were built on like calculations have missed their tests against measurements.", "cell": {"atoms": "Ga12 Zn60 O78", "side_Å": 12.46, "film's_density_g/cm³": 5.27}, "site": "cell 4, site 141 (GaZn2), an O that was chosen at random, apart from its cell's others", "charges": [{"charge": "+2", "start": {"vacant_O_site_in_the_perfect_film": {"its_metals_(and_how_many_O_each_has)": "Ga at 1.81 Å (4 O), Zn at 1.86 Å (4 O), Zn at 1.92 Å (4 O)", "Bader_charge_e": -1.28, "electron's_potential_energy_over_the_mean_at_O_eV": 0.3}}, "search": "9 relaxations at neighbouring places, 31 NEBs and 28 saddles", "hops": [{"hop": "the vacancy moves", "saddles_on_the_way": 3, "at_the_highest": "a rearrangement on the way", "film's_change": {"furthest_move": "O by 1.61 Å", "move_over_0.5_Å": "8 O, 6 Zn and 2 Ga", "bonds_broken": "3 Ga–O and 5 Zn–O", "bonds_made": "2 Ga–O and 7 Zn–O"}, "saddle": {"its_unstable_mode_moves_most": "Zn", "moving_O's_metals": "Zn at 1.88 Å (3 O), Zn at 1.94 Å (4 O), Zn at 1.97 Å (4 O)", "atoms_within_3.5_Å_of_the_moving_O_xyz": "O 0.00 0.00 0.00; Zn -0.66 -0.73 1.60; Zn -1.15 -0.39 -1.52; Zn 1.90 0.01 -0.53; Zn -0.12 2.69 0.86; O -1.64 0.87 2.36; O 2.25 -1.94 -0.85; O 2.77 1.17 0.83; O -2.43 -1.80 -1.12; O 2.04 0.88 -2.37; Ga 0.83 -2.65 -1.79; O -2.53 0.89 -1.93; O -0.04 -1.33 -3.06; O 0.37 3.29 -0.88; Zn 2.31 0.23 2.55; O -0.07 -3.46 -0.39", "imaginary_wavenumber_cm⁻¹": 32}, "end": {"metals_about_the_emptied_site": "Zn4"}, "end_over_the_start_eV": {"r²SCAN": 0.07, "HSE06": 0.18, "DD-PBE0": 0.17, "HISS": 0.08, "HSE06, relaxed": 0.18}, "barrier_eV": {"r²SCAN": 0.81, "HSE06": 0.86, "DD-PBE0": 0.86, "HISS": 0.83, "HSE06, relaxed": 0.86}, "barrier's_range_across_methods": {"eV": 0.05, "percent_of_their_mean": 6}, "zero-point_change_eV": -0.03, "other_saddles_that_slow_it": [{"over_r²SCAN's_highest_eV": {"r²SCAN": -0.03, "HSE06": 0.04, "DD-PBE0": 0.04, "HISS": 0.05}, "imaginary_wavenumber_cm⁻¹": 88, "zero-point_change_eV": 0.0, "prefactor_THz": {"100 °C": 11.0, "250 °C": 12.0, "400 °C": 13.0}}, {"over_r²SCAN's_highest_eV": {"r²SCAN": -0.06, "HSE06": 0.01, "DD-PBE0": 0.04, "HISS": 0.15}, "imaginary_wavenumber_cm⁻¹": 76, "zero-point_change_eV": -0.06, "prefactor_THz": {"100 °C": 69.0, "250 °C": 58.0, "400 °C": 54.0}}], "rates": {"100 °C": {"prefactor_THz": 240.0, "log10_of_the_rate_per_second": {"r²SCAN": 2.5, "HSE06": 1.0, "DD-PBE0": 0.9, "HISS": 0.6, "HSE06, relaxed": 0.9}, "range_in_decades": 1.9}, "250 °C": {"prefactor_THz": 250.0, "log10_of_the_rate_per_second": {"r²SCAN": 5.5, "HSE06": 4.4, "DD-PBE0": 4.4, "HISS": 4.2, "HSE06, relaxed": 4.4}, "range_in_decades": 1.3}, "400 °C": {"prefactor_THz": 250.0, "log10_of_the_rate_per_second": {"r²SCAN": 7.2, "HSE06": 6.4, "DD-PBE0": 6.3, "HISS": 6.2, "HSE06, relaxed": 6.3}, "range_in_decades": 1.0}}, "notes": ["Its rates count the other saddles given too, while the barrier and the prefactor beside them are those of r²SCAN's highest alone. A height over it is from single points at both saddles, as the search left them, with spin tested only at a narrow gap. Relaxed HSE06 takes HSE06's."]}, {"hop": "the vacancy moves", "saddles_on_the_way": 2, "at_the_highest": "a rearrangement on the way", "film's_change": {"furthest_move": "O by 2.03 Å", "move_over_0.5_Å": "6 O, 7 Zn and 2 Ga", "bonds_broken": "3 Ga–O and 6 Zn–O", "bonds_made": "2 Ga–O and 7 Zn–O"}, "saddle": {"its_unstable_mode_moves_most": "Ga", "moving_O's_metals": "Ga at 1.86 Å (4 O), Ga at 2.00 Å (3 O), Zn at 2.05 Å (4 O), Zn at 2.16 Å (4 O)", "atoms_within_3.5_Å_of_the_moving_O_xyz": "O 0.00 0.00 0.00; Ga 0.42 -0.69 -1.68; Ga -1.21 -1.13 1.13; Zn -1.05 1.65 -0.62; Zn 1.63 0.66 1.26; O -1.00 -0.14 2.62; O -2.17 -1.92 -0.12; O 1.33 0.53 -2.70; O -2.88 1.02 -0.22; O 1.48 -2.18 -1.69; O 0.90 2.17 2.16; O -0.97 -1.39 -2.74; O 2.56 -0.93 1.94; O 3.08 1.34 0.05; O -0.61 3.39 0.05; Ga -0.72 1.76 2.91", "imaginary_wavenumber_cm⁻¹": 50}, "end": {"metals_about_the_emptied_site": "Zn4"}, "end_over_the_start_eV": {"r²SCAN": -0.14, "HSE06": -0.09, "DD-PBE0": -0.06, "HISS": 0.03, "HSE06, relaxed": -0.09}, "barrier_eV": {"r²SCAN": 1.05, "HSE06": 1.2, "DD-PBE0": 1.26, "HISS": 1.37, "HSE06, relaxed": 1.22}, "barrier's_range_across_methods": {"eV": 0.32, "percent_of_their_mean": 26}, "zero-point_change_eV": -0.08, "rates": {"100 °C": {"prefactor_THz": 63.0, "log10_of_the_rate_per_second": {"r²SCAN": -0.4, "HSE06": -2.5, "DD-PBE0": -3.2, "HISS": -4.8, "HSE06, relaxed": -2.6}, "range_in_decades": 4.3}, "250 °C": {"prefactor_THz": 47.0, "log10_of_the_rate_per_second": {"r²SCAN": 3.5, "HSE06": 2.1, "DD-PBE0": 1.6, "HISS": 0.4, "HSE06, relaxed": 1.9}, "range_in_decades": 3.1}, "400 °C": {"prefactor_THz": 41.0, "log10_of_the_rate_per_second": {"r²SCAN": 5.7, "HSE06": 4.6, "DD-PBE0": 4.2, "HISS": 3.3, "HSE06, relaxed": 4.5}, "range_in_decades": 2.4}}}, {"hop": "the vacancy moves", "saddles_on_the_way": 1, "film's_change": {"furthest_move": "O by 1.99 Å", "move_over_0.5_Å": "6 O, 6 Zn and 1 Ga", "bonds_broken": "2 Ga–O and 4 Zn–O", "bonds_made": "1 Ga–O and 5 Zn–O"}, "saddle": {"its_unstable_mode_moves_most": "O", "moving_O's_metals": "Zn at 1.82 Å (3 O), Zn at 1.99 Å (4 O), Zn at 2.01 Å (4 O)", "atoms_within_3.5_Å_of_the_moving_O_xyz": "O 0.00 0.00 0.00; Zn 1.55 0.80 0.50; Zn -1.21 -1.07 -1.16; Zn -0.98 -0.43 1.71; Ga -0.98 1.56 -1.63; O -2.45 -0.67 0.16; O -1.44 2.48 -0.18; O 2.59 1.78 -0.78; O -1.90 1.13 2.46; Zn -2.92 1.32 0.86; O -0.60 -1.96 -2.64; O -1.94 0.46 -2.70", "imaginary_wavenumber_cm⁻¹": 132}, "end": {"metals_about_the_emptied_site": "GaZn3"}, "end_over_the_start_eV": {"r²SCAN": 0.98, "HSE06": 1.03, "DD-PBE0": 1.02, "HISS": 0.99, "HSE06, relaxed": 1.01}, "barrier_eV": {"r²SCAN": 1.68, "HSE06": 1.77, "DD-PBE0": 1.76, "HISS": 1.74, "HSE06, relaxed": 1.77}, "barrier's_range_across_methods": {"eV": 0.09, "percent_of_their_mean": 5}, "zero-point_change_eV": 0.01, "rates": {"100 °C": {"prefactor_THz": 3.0, "log10_of_the_rate_per_second": {"r²SCAN": -10.2, "HSE06": -11.4, "DD-PBE0": -11.3, "HISS": -11.1, "HSE06, relaxed": -11.5}, "range_in_decades": 1.2}, "250 °C": {"prefactor_THz": 3.5, "log10_of_the_rate_per_second": {"r²SCAN": -3.6, "HSE06": -4.5, "DD-PBE0": -4.4, "HISS": -4.3, "HSE06, relaxed": -4.5}, "range_in_decades": 0.9}, "400 °C": {"prefactor_THz": 3.8, "log10_of_the_rate_per_second": {"r²SCAN": 0.0, "HSE06": -0.7, "DD-PBE0": -0.6, "HISS": -0.5, "HSE06, relaxed": -0.7}, "range_in_decades": 0.7}}}]}, {"charge": "0", "start": {"vacant_O_site_in_the_perfect_film": {"its_metals_(and_how_many_O_each_has)": "Ga at 1.81 Å (4 O), Zn at 1.86 Å (4 O), Zn at 1.92 Å (4 O)", "Bader_charge_e": -1.28, "electron's_potential_energy_over_the_mean_at_O_eV": 0.3}, "trapped_electrons": {"of_the_highest_filled_level": "Zn with 2 O has 13% (and gains 0.44 e), Ga with 3 O has 13% (and gains 0.57 e), Zn with 3 O has 10% (and gains 0.26 e)", "closest_of_those_metals": "Zn–Ga at 2.45 Å, against 2.99 in the perfect film"}}, "search": "10 relaxations at neighbouring places, 20 NEBs and 24 saddles", "ionising": "It can give electrons to the conduction band. In r²SCAN the lowest such way found has its top 0.57 eV over the start. That is only an upper bound, and has no rate, since the band lies well over its true edge at this k-point. That way is lower than any hop that was found at this charge, so in r²SCAN it would probably ionise first.", "hops": [{"hop": "the vacancy moves", "saddles_on_the_way": 1, "film's_change": {"furthest_move": "O by 2.49 Å", "move_over_0.5_Å": "1 O and 1 Zn", "bonds_broken": "1 Ga–O and 1 Zn–O", "bonds_made": "1 Ga–O and 1 Zn–O"}, "saddle": {"its_unstable_mode_moves_most": "O", "moving_O's_metals": "Ga at 1.87 Å (4 O), Zn at 1.88 Å (3 O), Zn at 2.05 Å (5 O)", "atoms_within_3.5_Å_of_the_moving_O_xyz": "O 0.00 0.00 0.00; Ga 0.18 1.26 -1.37; Zn 1.01 -1.58 -0.11; Zn -1.33 1.17 1.03; O -0.21 2.59 -0.12; Ga -2.41 -1.37 0.44; O 0.87 -1.91 -2.03; O -0.68 0.56 -2.79; O 2.13 -1.19 1.66; O -0.43 1.12 2.73; Zn 2.97 0.37 0.81; Zn 0.99 -0.14 3.05; O -2.87 1.74 -0.06; O -2.73 -0.35 2.03", "imaginary_wavenumber_cm⁻¹": 194}, "end": {"trapped_electrons": {"of_the_highest_filled_level": "Zn with 3 O has 14% (and gains 0.51 e), Ga with 3 O has 14% (and gains 0.70 e)", "closest_of_those_metals": "Zn–Ga at 2.42 Å, against 3.46 in the perfect film"}, "metals_about_the_emptied_site": "GaZn2"}, "end_over_the_start_eV": {"r²SCAN": -0.51, "HSE06": -0.49, "DD-PBE0": -0.53, "HISS": -0.61, "HSE06, relaxed": -0.49}, "barrier_eV": {"r²SCAN": 1.91, "HSE06": 2.26}, "barrier's_range_across_methods": {"eV": 0.35, "percent_of_their_mean": 17}, "zero-point_change_eV": -0.09, "notes": ["At the saddle, in DD-PBE0 and HISS, the electrons lie in the conduction band, so there is no value.", "At the saddle, in r²SCAN and HSE06, the highest filled level lies over the conduction edge or within 0.3 eV of it, so in a larger cell the band may take its electrons.", "At the saddle, in DD-PBE0 and HISS, two electrons are unpaired, though the structure was found without spin.", "At the saddle, the program warns of gap_may_close in HSE06, DD-PBE0 and HISS.", "At the saddle, relaxing in HSE06 led to another structure, with a move of 1.0 Å, so that has no value."]}]}], "note_on_the_runs": "A run of rough relaxations has up to four, with the time of all and the steps of the longest.", "run_times": ["rough r²SCAN relaxations of a search, in our DFT code, 6 runs (149 atoms): 144 to 493 s each on 4 vCPUs (AMD EPYC, Intel Xeon).", "rough r²SCAN bands, with their saddles and descents, in our DFT code, 25 runs (149 atoms): 234 to 2,726 s each on 8 vCPUs (AMD EPYC, Intel Xeon).", "rough r²SCAN bands, with their saddles and descents, in our DFT code, 26 runs (149 atoms): 321 to 2,817 s each on 4 vCPUs (AMD EPYC, Intel Xeon).", "r²SCAN saddle search and single point, in our DFT code, 6 runs (149 atoms): 149 to 564 s each on 8 vCPUs (AMD EPYC, Intel Xeon).", "single points in HSE06, DD-PBE0, HISS, with the search for lower states, in our DFT code, 8 runs (149 atoms): 36 to 224 s each on one H100.", "HSE06 saddle search and single point, in our DFT code, 4 runs (149 atoms): 23 to 57 s each on one H100.", "r²SCAN relaxation and single point, in our DFT code, 4 runs (149 atoms): 121 to 276 s each on 8 vCPUs (AMD EPYC, Intel Xeon).", "HSE06 relaxation and single point, in our DFT code, 4 runs (149 atoms): 19 to 23 s each on one H100.", "the whole cell's rough r²SCAN force constants, by finite differences, in our DFT code, 8 runs (149 atoms): 127 to 208 s each on one H100.", "single points in r²SCAN, HSE06, DD-PBE0, HISS, with the search for lower states, in our DFT code, 3 runs (149 atoms): 36 to 41 s each on one H100."]}